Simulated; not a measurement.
{"series": "Selective deposition: each precursor on a layer of EtOH [ethanol] on wurtzite CoO(0001) with 5.7 bridging OH per nm² (a model of cobalt's native oxide)", "what_changes": "the precursor", "about": "These values are gathered from the members' own records, and the series may have further members that aren't given here. A pair of members is compared in the methods that have both. The methods disagree on it if two put it in opposite orders, each by more than any stated margin, and it's otherwise too close to tell if one is within that margin. Signs are counted likewise. A percentage is null where the mean size is within the margin. Agreement between methods doesn't show that they're right.", "quantities": [{"quantity": "the whole precursor's adsorption energy on the full layer, in eV", "methods_and_checks": ["Plane-wave PAW DFT on slabs in the DFT code. Learned potentials proposed the structures, r²SCAN+rVV10 converged them, and any other method is a single point on those. Energies have no zero-point terms. Each member has the fastest of its searched reactions, by transition-state theory at 250 °C and 10 Pa, so the sort can change along the series. A product can fall back until its by-product leaves, or until a further step uses it up, which is assumed to take a second. An H atom that splits off an arriving molecule on a metal is assumed not to return. The layer is one packing in a small periodic cell, on an ideal slab, and a missing molecule repeats in every cell. A real layer has a range of gaps, and boundaries and dirt, and can spread aside to make room. A co-reactant can also change it, as by hydrolysing a silane's remaining ligands. So these numbers don't say whether a real film grows. No barrier in a layer has been checked against a measurement. Forty cases on layers were searched again, from another seed and with twice the effort. In r²SCAN+rVV10, 76 bound states moved by 0.06 eV on average (5% of the binding), and three were lower by 0.2 to 0.9 eV. 126 reactions' tops moved by 0.15 eV (13% of their mean distance from the gas's level): 12 were lower by 0.2 to 1.3 eV, and 14 higher by 0.2 to 1.0. So the fastest rate at 250 °C moved over a hundredfold on 17 of 75 faces. Both searches share their potentials and their rules for sites, and can miss the same path. These are calculated steps on ideal slabs, and no forecast of whether or where a film grows, even where the methods agree. A rule that we built on such steps called 22 of 50 published cases of selective deposition rightly (44%), where always saying “no selectivity” gets 25. On the cobalt oxide, rev-vdW-DF2 and optB88-vdW nearly close the slab's gap (to 0.1 and 0.2 eV, against 0.9 in r²SCAN+rVV10 and 2.6 in HSE06-D3(BJ)), so their values there deserve less trust. For two layers' loss by heat they put the products 0.4 to 1.1 eV (18 to 36%) below r²SCAN+rVV10's, where HSE06-D3(BJ) put them 0.3 eV above."], "members": [{"member": "Hf(NMe₂)₄ [tetrakis(dimethylamido)hafnium]", "r²SCAN+rVV10": -0.66, "rev-vdW-DF2": -0.58, "optB88-vdW": -0.88, "HSE06-D3(BJ)": -0.68}, {"member": "MoCl₅ [molybdenum pentachloride]", "note": "It's held by a transfer of charge, with no bond, and so this depends on its coverage.", "r²SCAN+rVV10": -1.38, "rev-vdW-DF2": -1.17, "optB88-vdW": -1.37, "HSE06-D3(BJ)": -0.76}, {"member": "MoO₂Cl₂ [dichlorodioxomolybdenum]", "r²SCAN+rVV10": -0.54, "rev-vdW-DF2": -0.51, "optB88-vdW": -0.65, "HSE06-D3(BJ)": -0.26}, {"member": "Ru(EtCp)₂ [bis(ethylcyclopentadienyl)ruthenium]", "r²SCAN+rVV10": -0.67, "rev-vdW-DF2": -0.6, "optB88-vdW": -0.9, "HSE06-D3(BJ)": -0.7}, {"member": "Ru(tmm)(CO)₃ [tricarbonyl(trimethylenemethane)ruthenium]", "r²SCAN+rVV10": -0.38, "rev-vdW-DF2": -0.31, "optB88-vdW": -0.5, "HSE06-D3(BJ)": -0.37}]}, {"quantity": "the energy of the fastest reaction's top on the full layer, from the reactants, in eV"}, {"quantity": "the whole precursor's adsorption energy on the layer with one molecule missing, in eV", "methods_and_checks": ["Plane-wave PAW DFT on slabs in the DFT code. Learned potentials proposed the structures, r²SCAN+rVV10 converged them, and any other method is a single point on those. Energies have no zero-point terms. Each member has the fastest of its searched reactions, by transition-state theory at 250 °C and 10 Pa, so the sort can change along the series. A product can fall back until its by-product leaves, or until a further step uses it up, which is assumed to take a second. An H atom that splits off an arriving molecule on a metal is assumed not to return. The layer is one packing in a small periodic cell, on an ideal slab, and a missing molecule repeats in every cell. A real layer has a range of gaps, and boundaries and dirt, and can spread aside to make room. A co-reactant can also change it, as by hydrolysing a silane's remaining ligands. So these numbers don't say whether a real film grows. No barrier in a layer has been checked against a measurement. Forty cases on layers were searched again, from another seed and with twice the effort. In r²SCAN+rVV10, 76 bound states moved by 0.06 eV on average (5% of the binding), and three were lower by 0.2 to 0.9 eV. 126 reactions' tops moved by 0.15 eV (13% of their mean distance from the gas's level): 12 were lower by 0.2 to 1.3 eV, and 14 higher by 0.2 to 1.0. So the fastest rate at 250 °C moved over a hundredfold on 17 of 75 faces. Both searches share their potentials and their rules for sites, and can miss the same path. These are calculated steps on ideal slabs, and no forecast of whether or where a film grows, even where the methods agree. A rule that we built on such steps called 22 of 50 published cases of selective deposition rightly (44%), where always saying “no selectivity” gets 25. On the cobalt oxide, rev-vdW-DF2 and optB88-vdW nearly close the slab's gap (to 0.1 and 0.2 eV, against 0.9 in r²SCAN+rVV10 and 2.6 in HSE06-D3(BJ)), so their values there deserve less trust. For two layers' loss by heat they put the products 0.4 to 1.1 eV (18 to 36%) below r²SCAN+rVV10's, where HSE06-D3(BJ) put them 0.3 eV above."], "members": [{"member": "Hf(NMe₂)₄ [tetrakis(dimethylamido)hafnium]", "r²SCAN+rVV10": -0.67, "rev-vdW-DF2": -0.56, "optB88-vdW": -0.85, "HSE06-D3(BJ)": -0.72}, {"member": "MoCl₅ [molybdenum pentachloride]", "note": "It binds more strongly beyond a barrier to its entry. It's held by a transfer of charge, with no bond, and so this depends on its coverage.", "r²SCAN+rVV10": -1.59, "rev-vdW-DF2": -1.08, "optB88-vdW": -1.34, "HSE06-D3(BJ)": -1.2}, {"member": "MoO₂Cl₂ [dichlorodioxomolybdenum]", "note": "It binds more strongly beyond a barrier to its entry. It's held by a transfer of charge, with no bond, and so this depends on its coverage.", "r²SCAN+rVV10": -0.66, "rev-vdW-DF2": -0.58, "optB88-vdW": -0.73, "HSE06-D3(BJ)": -0.29}, {"member": "Ru(EtCp)₂ [bis(ethylcyclopentadienyl)ruthenium]", "r²SCAN+rVV10": -0.55, "rev-vdW-DF2": -0.45, "optB88-vdW": -0.69, "HSE06-D3(BJ)": -0.59}, {"member": "Ru(tmm)(CO)₃ [tricarbonyl(trimethylenemethane)ruthenium]", "r²SCAN+rVV10": -0.42, "rev-vdW-DF2": -0.29, "optB88-vdW": -0.49, "HSE06-D3(BJ)": -0.41}]}, {"quantity": "the energy of the fastest reaction's top on the layer with one molecule missing, from the reactants, in eV"}]}